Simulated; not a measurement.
{"material": "Fm-3m TiC(100) on Pmc2₁ ScAlN₂(100) [wurtzite (11-20)]", "family": "metals on semiconductors and insulators", "design": {"substrate": "ScAlN2", "film": "TiC", "fit": 1}, "method": "One abrupt interface between two stoichiometric slabs in vacuum, at 0 K, with the film strained to the substrate. Indices are on the axes of each space group's standard setting. Each crystal was relaxed beforehand in r²SCAN+rVV10 in VASP. The learned potential PET-MAD ranked its faces and endings, and with D3 chose the arrangement, and but for magnetic metals and some other magnets set the film's thinning and inner displacements and each slab's far face, which DFT holds as they are. r²SCAN+rVV10 in our DFT code (PAW, 480 eV, dipole correction) relaxed up to 6 Å on each side of the interface, and the same atoms of each slab alone, for up to three pairs of endings. The values are those of the pair with the highest work of separation less the cost of its two cuts, which is the potential's less what the bare slabs gain in DFT. Band edges are those of the unstrained bulk crystals in HSE06, plus any spin–orbit shift from r²SCAN in VASP, lined up by the atoms' potentials in each slab's middle, and followed to the interface along any field there.", "check_against_measurements": {"summary": "The barriers were compared with published measurements on 249 pairs, whatever face was measured and with a pair's two barriers related by its measured gap, and were 0.45 eV off for electrons and 0.53 for holes (root mean square), with the largest misses on wide gaps. Their differences between two substrates under one metal beat predicting none, though for electrons only narrowly without the gaps of over 5 eV, but those between two metals on one substrate didn't: they were 0.44 eV off against 0.38, though 70% of those measured at 0.2 eV or more had the right sign. The works were compared with those of 62 pairs, mostly from liquid drops on ceramics or glass and then raised by 28% (the median by which the solid metals' calculated surface energies exceed their liquids' measured surface tensions), and were 0.76 J/m² too high on average, most of all on nitrides, SiC and diamond, and their differences were worse than predicting none (1.04 against 0.54 J/m²). The dipole is unchecked. Where two metals' barriers were calculated to differ by 0.65 eV or more, the measured difference was typically a third of that, so a ranking of metals is the calculation's, and may not hold in real contacts. The 25 electron barriers that were calculated at 0.6 eV or less, with 1.5 eV or more for holes, were 0.5 eV too low on average. About a fifth of the library was added after this comparison: most of its magnets, ordered alloys and semimetals, every crystal of over 24 atoms, and those with Pr, Nd or a noble gas. Eleven electron barriers with those metals, seven of them Cr's, were then 0.77 eV off, or 0.43 without Cr on BN, which was 2.2 eV too low. Three more were stopped unfinished.", "properties": {"electron barrier": {"bar": "missed, with an error in a change of substrate of 0.63 eV, against a bar of 0.40 and 1.31 for predicting no change", "least_change_taken_as_resolved": "0.65 eV"}, "hole barrier": {"bar": "missed, with an error in a change of substrate of 0.80 eV, against a bar of 0.40 and 1.71 for predicting no change", "least_change_taken_as_resolved": "0.8 eV"}}, "failed": {"a barrier's change between two metals on one substrate": "an error of 0.44 eV, against a bar of 0.40 and 0.38 for predicting no change", "work of separation": "an error in a change of 1.04 J/m², against a bar of 0.45 and 0.54 for predicting no change"}}, "warnings": ["Under this face, ScAlN₂'s ordered cell has planes with unlike shares of Sc and Al, where a random alloy's are alike. So its bare levels and the values belong to this ordering and ending, and needn't be the alloy's.", "ScAlN₂ is a small ordered cell, which stands for a crystal whose mixed atoms are usually disordered. Its gap and band edges may differ from a random one's by a few tenths of an eV.", "Nothing tests how far the two crystals would react in time, or whether this interface could be grown. Other faces, endings or oxygen contents can give very different values."], "caution": "Some of these results are doubtful; see the notes after them.", "substrate": {"formula": "ScAlN2", "space_group": "Pmc2_1", "lattice_lengths_A": [3.322, 5.916, 4.934], "face": "(100)", "cells_in_the_ending": 1, "outer_planes_before_relaxing": "Al₂N₂, Sc₂N₂ at 1.7 Å", "on_the_relaxed_bare_face": "each element's outermost atom lies at a depth of 0.0 Å for N, 0.3 Å for Al and 1.6 Å for Sc", "hse06_gap_eV": 4.21, "r2scan_rvv10_gap_without_spin_orbit_coupling_eV": 3.37, "spin_orbit_coupling_included": false, "bare_ionisation_energy_eV": 6.83, "bare_electron_affinity_eV": 2.63}, "film": {"formula": "TiC", "space_group": "Fm-3m", "lattice_lengths_A": [4.326, 4.326, 4.326], "face": "(100)", "cells_in_the_ending": 1, "outer_planes_before_relaxing": "TiC, TiC at 2.2 Å", "on_the_relaxed_bare_face": "each element's outermost atom lies at a depth of 0.0 Å for C and 0.1 Å for Ti", "note": "The lattice lengths are the unstrained crystal's, and the bare levels the strained film's.", "bare_work_function_eV": 4.57}, "fit": "10 cells of TiC(100) on 3 of ScAlN₂(100), with [011] along [010], in 87.6 Å² and 264 atoms; the film is strained by −3.2% and −3.3% in the plane and +1.7% along its normal", "values": {"electron_barrier_eV": 2.06, "hole_barrier_eV": 2.15, "work_of_separation_J_per_m2": 1.79, "shortest_distance_across_A": 1.4, "interface_dipole_eV": -0.12}, "standard_errors": {}, "definitions": {"electron_barrier_eV": "The substrate's conduction edge less the Fermi level.", "hole_barrier_eV": "The Fermi level less the substrate's valence edge.", "work_of_separation_J_per_m2": "The energy to part the interface into two relaxed slabs, with the film still strained.", "shortest_distance_across_A": "The shortest distance between an atom of the substrate and one of the film.", "interface_dipole_eV": "How far joining raises the film's levels against the substrate's, from where a common vacuum level puts them."}, "search": ["the learned potential PET-MAD, with D3's dispersion, relaxed 32 placings of 2 pairs of endings, and has a work of separation of 2.10 J/m² for this one", "ScAlN₂ ends, before relaxing and in one cell of its face, in Al₂N₂, Sc₂N₂ at 1.7 Å", "TiC ends, before relaxing and in one cell of its face, in TiC, TiC at 2.2 Å", "ScAlN₂'s indices are on its ordered cell's axes, and its (100) is the (11-20) face of its parent wurtzite"], "other_endings": ["in the same DFT with ScAlN₂ ending in Sc₂N₂, Al₂N₂ at 1.7 Å, which ranks 0.76 J/m² behind: electron barrier 3.14 eV, hole barrier 1.07 eV, dipole +1.71 eV and work of separation 1.02 J/m², with a bare ionisation energy of 3.92 eV for ScAlN₂ and Ti–N nearest across (its joined cell's furthest atom, of Ti, moved 0.49 Å; less sure, for states deep in a bare slab's gap)"], "bonding": "shortest distance across 1.40 Å (C–N, the film's atom first); contacts within 1.17 times their covalent radii and 0.7 Å of both atoms' shortest: C–N 1.1 per nm² at 1.40 Å, C–Al 6.9 per nm² at 2.06–2.26 Å, Ti–N 5.7 per nm² at 2.15–2.39 Å, Ti–Al 6.9 per nm² at 2.59–2.75 Å", "structure": {"cell_A": [[0.0, 5.916, 0.0], [-14.802, 0.0, 0.0], [0.0, 0.0, 44.8]], "symbols": "Sc Sc N N Al Al N N Sc Sc N N Al Al N N Sc Sc N N Al Al N N Sc Sc N N Al Al N N Sc Sc N N Al Al N N Sc Sc N N Al Al N N Sc Sc N N Al Al N N Sc Sc N N Al Al N N Sc Sc N N Al Al N N Sc Sc N N Al Al N N Sc Sc N N Al Al N N Sc Sc N N Al Al N N Sc Sc N N Al Al N N Sc Sc N N Al Al N N Sc Sc N N Al Al N N Sc Sc N N Al Al N N Sc Sc N N Al Al N N Sc Sc N N Al Al N N Ti C Ti C Ti C Ti C Ti C Ti C Ti C Ti C Ti C Ti C Ti C Ti C Ti C Ti C Ti C Ti C Ti C Ti C Ti C Ti C Ti C Ti C Ti C Ti C Ti C Ti C Ti C Ti C Ti C Ti C Ti C Ti C Ti C Ti C Ti C Ti C Ti C Ti C Ti C Ti C Ti C Ti C Ti C Ti C Ti C Ti C Ti C Ti C Ti C Ti C Ti C Ti C Ti C Ti C Ti C Ti C Ti C Ti C Ti C Ti C", "substrate_atoms": 144, "positions_from_the_learned_potential_A": [[-4.97, 4.91, 6.79], [-7.43, 1.01, 6.79], [-7.79, 4.94, 6.92], [-5.33, 0.98, 6.92], [-7.35, 3.93, 8.47], [-9.82, 1.99, 8.47], [-5.45, 3.79, 8.43], [-7.92, 2.12, 8.43], [-4.94, 4.88, 10.13], [-7.41, 1.04, 10.13], [-7.71, 4.83, 10.16], [-5.25, 1.09, 10.16], [-7.31, 3.9, 11.79], [-9.78, 2.01, 11.79], [-5.43, 3.78, 11.79], [-7.9, 2.13, 11.79], [-4.94, 4.88, 13.45], [-7.4, 1.04, 13.45], [-7.71, 4.83, 13.45], [-5.24, 1.09, 13.45], [-7.31, 3.9, 15.12], [-9.78, 2.01, 15.12], [-5.43, 3.78, 15.12], [-7.9, 2.13, 15.12], [-4.94, 4.88, 16.78], [-7.4, 1.04, 16.78], [-7.71, 4.83, 16.78], [-5.24, 1.09, 16.78], [-7.31, 3.9, 18.44], [-9.78, 2.01, 18.44], [-5.43, 3.78, 18.44], [-7.9, 2.13, 18.44], [-4.94, 4.88, 20.1], [-7.4, 1.04, 20.1], [-7.71, 4.83, 20.1], [-5.24, 1.09, 20.1], [-7.33, 3.87, 21.69], [-9.82, 2.0, 21.71], [-5.48, 3.75, 21.66], [-7.96, 2.15, 21.66], [-5.04, 4.93, 23.2], [-7.57, 0.96, 23.22], [-7.61, 4.78, 23.39], [-5.43, 1.04, 23.23], [-6.92, 3.99, 24.92], [-9.45, 1.88, 24.91], [-5.06, 3.57, 24.81], [-7.6, 2.26, 24.85], [-0.03, 4.91, 6.79], [-2.5, 1.01, 6.79], [-2.86, 4.94, 6.92], [-0.39, 0.98, 6.92], [-2.41, 3.93, 8.47], [-4.88, 1.99, 8.47], [-0.51, 3.79, 8.43], [-2.98, 2.12, 8.43], [-0.01, 4.88, 10.13], [-2.48, 1.04, 10.13], [-2.78, 4.83, 10.16], [-0.31, 1.09, 10.16], [-2.38, 3.9, 11.79], [-4.84, 2.01, 11.79], [-0.5, 3.78, 11.79], [-2.96, 2.13, 11.79], [-0.0, 4.88, 13.45], [-2.47, 1.04, 13.45], [-2.77, 4.83, 13.45], [-0.31, 1.09, 13.45], [-2.38, 3.9, 15.12], [-4.84, 2.01, 15.12], [-0.5, 3.78, 15.12], [-2.96, 2.13, 15.12], [-0.0, 4.88, 16.78], [-2.47, 1.04, 16.78], [-2.77, 4.83, 16.78], [-0.31, 1.09, 16.78], [-2.38, 3.9, 18.44], [-4.84, 2.01, 18.44], [-0.5, 3.78, 18.44], [-2.96, 2.13, 18.44], [-0.0, 4.88, 20.1], [-2.47, 1.04, 20.1], [-2.77, 4.83, 20.1], [-0.31, 1.09, 20.1], [-2.38, 3.92, 21.77], [-4.86, 2.01, 21.7], [-0.48, 3.76, 21.86], [-2.99, 2.14, 21.81], [-0.06, 4.66, 23.64], [-2.62, 1.14, 23.57], [-2.95, 4.96, 23.3], [-0.44, 0.81, 23.31], [-3.19, 3.99, 24.88], [-5.61, 1.75, 24.91], [-1.85, 2.79, 24.85], [-3.92, 1.17, 25.74], [-9.9, 4.91, 6.79], [-12.37, 1.01, 6.79], [-12.72, 4.94, 6.92], [-10.26, 0.98, 6.92], [-12.28, 3.93, 8.47], [-14.75, 1.99, 8.47], [-10.38, 3.79, 8.43], [-12.85, 2.12, 8.43], [-9.88, 4.88, 10.13], [-12.35, 1.04, 10.13], [-12.65, 4.83, 10.16], [-10.18, 1.09, 10.16], [-12.24, 3.9, 11.79], [-14.71, 2.01, 11.79], [-10.36, 3.78, 11.79], [-12.83, 2.13, 11.79], [-9.87, 4.88, 13.45], [-12.34, 1.04, 13.45], [-12.64, 4.83, 13.45], [-10.18, 1.09, 13.45], [-12.24, 3.9, 15.12], [-14.71, 2.01, 15.12], [-10.36, 3.78, 15.12], [-12.83, 2.13, 15.12], [-9.87, 4.88, 16.78], [-12.34, 1.04, 16.78], [-12.64, 4.83, 16.78], [-10.18, 1.09, 16.78], [-12.24, 3.9, 18.44], [-14.71, 2.01, 18.44], [-10.36, 3.78, 18.44], [-12.83, 2.13, 18.44], [-9.87, 4.88, 20.1], [-12.34, 1.04, 20.1], [-12.64, 4.83, 20.1], [-10.18, 1.09, 20.1], [-12.26, 3.98, 21.78], [-14.7, 1.93, 21.81], [-10.36, 3.79, 21.79], [-12.78, 2.13, 21.87], [-9.87, 4.71, 23.53], [-12.24, 1.33, 23.68], [-12.56, 5.11, 23.38], [-9.93, 0.92, 23.37], [-12.3, 4.06, 24.89], [-0.3, 1.83, 24.84], [-10.71, 3.18, 24.81], [-13.63, 2.86, 24.77], [-12.23, 4.37, 37.89], [-13.71, 2.89, 38.01], [-13.71, 2.89, 35.77], [-12.23, 4.37, 35.79], [-12.23, 4.37, 33.59], [-13.71, 2.89, 33.61], [-13.72, 2.89, 31.42], [-12.24, 4.37, 31.41], [-12.24, 4.35, 29.27], [-13.71, 2.89, 29.21], [-13.68, 2.88, 26.93], [-12.24, 4.41, 26.9], [-9.27, 4.37, 37.89], [-10.75, 2.89, 38.01], [-10.75, 2.89, 35.77], [-9.27, 4.37, 35.79], [-9.27, 4.37, 33.59], [-10.75, 2.89, 33.61], [-10.76, 2.89, 31.42], [-9.27, 4.37, 31.42], [-9.28, 4.36, 29.26], [-10.76, 2.9, 29.22], [-10.76, 2.93, 26.98], [-9.27, 4.38, 27.06], [-6.31, 4.37, 37.89], [-7.79, 2.89, 38.01], [-7.79, 2.89, 35.77], [-6.31, 4.37, 35.79], [-6.31, 4.37, 33.59], [-7.79, 2.89, 33.61], [-7.79, 2.89, 31.42], [-6.31, 4.37, 31.4], [-6.32, 4.36, 29.25], [-7.8, 2.87, 29.23], [-7.83, 2.85, 27.13], [-6.41, 4.37, 26.95], [-3.35, 4.37, 37.89], [-4.83, 2.89, 38.01], [-4.83, 2.89, 35.77], [-3.35, 4.37, 35.79], [-3.35, 4.37, 33.59], [-4.83, 2.89, 33.61], [-4.82, 2.89, 31.4], [-3.35, 4.36, 31.39], [-3.34, 4.35, 29.21], [-4.83, 2.9, 29.19], [-4.84, 2.93, 27.06], [-3.3, 4.38, 26.91], [-0.39, 4.37, 37.89], [-1.87, 2.89, 38.01], [-1.87, 2.89, 35.77], [-0.39, 4.37, 35.79], [-0.39, 4.37, 33.59], [-1.87, 2.89, 33.61], [-1.88, 2.89, 31.4], [-0.4, 4.37, 31.4], [-0.38, 4.34, 29.24], [-1.87, 2.87, 29.18], [-1.79, 2.92, 26.92], [-0.36, 4.39, 27.03], [-12.23, 1.41, 37.89], [-13.71, 5.85, 38.01], [-13.71, 5.85, 35.77], [-12.23, 1.41, 35.79], [-12.23, 1.41, 33.59], [-13.71, 5.84, 33.61], [-13.72, 5.85, 31.42], [-12.24, 1.41, 31.41], [-12.24, 1.44, 29.24], [-13.71, 5.85, 29.21], [-13.69, 5.85, 27.17], [-12.22, 1.4, 27.04], [-9.27, 1.41, 37.89], [-10.75, 5.85, 38.01], [-10.75, 5.85, 35.77], [-9.27, 1.41, 35.79], [-9.27, 1.41, 33.59], [-10.75, 5.84, 33.61], [-10.76, 5.85, 31.42], [-9.28, 1.41, 31.41], [-9.29, 1.43, 29.28], [-10.76, 5.85, 29.22], [-10.76, 5.87, 27.17], [-9.33, 1.4, 26.91], [-6.31, 1.41, 37.89], [-7.79, 5.85, 38.01], [-7.79, 5.85, 35.77], [-6.31, 1.41, 35.79], [-6.31, 1.41, 33.59], [-7.79, 5.84, 33.61], [-7.79, 5.85, 31.42], [-6.31, 1.41, 31.41], [-6.3, 1.41, 29.23], [-7.8, 5.85, 29.21], [-7.84, 5.84, 27.16], [-6.29, 1.41, 27.03], [-3.35, 1.41, 37.89], [-4.83, 5.85, 38.01], [-4.83, 5.85, 35.77], [-3.35, 1.41, 35.79], [-3.35, 1.41, 33.59], [-4.83, 5.84, 33.61], [-4.83, 5.85, 31.4], [-3.35, 1.41, 31.39], [-3.35, 1.41, 29.17], [-4.83, 5.83, 29.19], [-4.89, 5.82, 27.09], [-3.35, 1.39, 26.96], [-0.39, 1.41, 37.89], [-1.87, 5.85, 38.01], [-1.87, 5.85, 35.77], [-0.39, 1.41, 35.79], [-0.39, 1.41, 33.59], [-1.87, 5.84, 33.61], [-1.88, 5.85, 31.4], [-0.39, 1.41, 31.4], [-0.39, 1.43, 29.25], [-1.86, 5.85, 29.18], [-1.8, 5.81, 27.14], [-0.36, 1.37, 26.85]], "relaxed_positions_A": [[-4.97, 4.91, 6.79], [-7.43, 1.01, 6.79], [-7.79, 4.94, 6.92], [-5.33, 0.98, 6.92], [-7.35, 3.93, 8.47], [-9.82, 1.99, 8.47], [-5.45, 3.79, 8.43], [-7.92, 2.12, 8.43], [-4.94, 4.88, 10.13], [-7.41, 1.04, 10.13], [-7.71, 4.83, 10.16], [-5.25, 1.09, 10.16], [-7.31, 3.9, 11.79], [-9.78, 2.01, 11.79], [-5.43, 3.78, 11.79], [-7.9, 2.13, 11.79], [-4.94, 4.88, 13.45], [-7.4, 1.04, 13.45], [-7.71, 4.83, 13.45], [-5.24, 1.09, 13.45], [-7.31, 3.9, 15.12], [-9.78, 2.01, 15.12], [-5.43, 3.78, 15.12], [-7.9, 2.13, 15.12], [-4.94, 4.88, 16.78], [-7.4, 1.04, 16.78], [-7.71, 4.83, 16.78], [-5.24, 1.09, 16.78], [-7.31, 3.9, 18.44], [-9.78, 2.01, 18.44], [-5.43, 3.78, 18.44], [-7.9, 2.13, 18.44], [-4.94, 4.88, 20.1], [-7.4, 1.04, 20.1], [-7.71, 4.83, 20.1], [-5.24, 1.09, 20.1], [-7.33, 3.87, 21.7], [-9.81, 2.0, 21.72], [-5.48, 3.75, 21.65], [-7.96, 2.16, 21.66], [-5.01, 4.93, 23.19], [-7.56, 0.97, 23.22], [-7.62, 4.78, 23.39], [-5.42, 1.03, 23.2], [-6.91, 3.97, 24.9], [-9.42, 1.9, 24.92], [-5.05, 3.56, 24.78], [-7.58, 2.25, 24.84], [-0.03, 4.91, 6.79], [-2.5, 1.01, 6.79], [-2.86, 4.94, 6.92], [-0.39, 0.98, 6.92], [-2.41, 3.93, 8.47], [-4.88, 1.99, 8.47], [-0.51, 3.79, 8.43], [-2.98, 2.12, 8.43], [-0.01, 4.88, 10.13], [-2.48, 1.04, 10.13], [-2.78, 4.83, 10.16], [-0.31, 1.09, 10.16], [-2.38, 3.9, 11.79], [-4.84, 2.01, 11.79], [-0.5, 3.78, 11.79], [-2.96, 2.13, 11.79], [-0.0, 4.88, 13.45], [-2.47, 1.04, 13.45], [-2.77, 4.83, 13.45], [-0.31, 1.09, 13.45], [-2.38, 3.9, 15.12], [-4.84, 2.01, 15.12], [-0.5, 3.78, 15.12], [-2.96, 2.13, 15.12], [-0.0, 4.88, 16.78], [-2.47, 1.04, 16.78], [-2.77, 4.83, 16.78], [-0.31, 1.09, 16.78], [-2.38, 3.9, 18.44], [-4.84, 2.01, 18.44], [-0.5, 3.78, 18.44], [-2.96, 2.13, 18.44], [-0.0, 4.88, 20.1], [-2.47, 1.04, 20.1], [-2.77, 4.83, 20.1], [-0.31, 1.09, 20.1], [-2.36, 3.91, 21.77], [-4.85, 2.02, 21.7], [-0.46, 3.75, 21.85], [-2.98, 2.13, 21.8], [-0.12, 4.61, 23.68], [-2.62, 1.14, 23.58], [-2.93, 4.96, 23.29], [-0.44, 0.79, 23.34], [-3.19, 3.99, 24.89], [-5.56, 1.74, 24.89], [-1.82, 2.83, 24.81], [-3.86, 1.12, 25.67], [-9.9, 4.91, 6.79], [-12.37, 1.01, 6.79], [-12.72, 4.94, 6.92], [-10.26, 0.98, 6.92], [-12.28, 3.93, 8.47], [-14.75, 1.99, 8.47], [-10.38, 3.79, 8.43], [-12.85, 2.12, 8.43], [-9.88, 4.88, 10.13], [-12.35, 1.04, 10.13], [-12.65, 4.83, 10.16], [-10.18, 1.09, 10.16], [-12.24, 3.9, 11.79], [-14.71, 2.01, 11.79], [-10.36, 3.78, 11.79], [-12.83, 2.13, 11.79], [-9.87, 4.88, 13.45], [-12.34, 1.04, 13.45], [-12.64, 4.83, 13.45], [-10.18, 1.09, 13.45], [-12.24, 3.9, 15.12], [-14.71, 2.01, 15.12], [-10.36, 3.78, 15.12], [-12.83, 2.13, 15.12], [-9.87, 4.88, 16.78], [-12.34, 1.04, 16.78], [-12.64, 4.83, 16.78], [-10.18, 1.09, 16.78], [-12.24, 3.9, 18.44], [-14.71, 2.01, 18.44], [-10.36, 3.78, 18.44], [-12.83, 2.13, 18.44], [-9.87, 4.88, 20.1], [-12.34, 1.04, 20.1], [-12.64, 4.83, 20.1], [-10.18, 1.09, 20.1], [-12.25, 3.98, 21.8], [-14.69, 1.92, 21.83], [-10.35, 3.8, 21.78], [-12.76, 2.13, 21.87], [-9.87, 4.71, 23.53], [-12.22, 1.32, 23.7], [-12.53, 5.12, 23.4], [-9.92, 0.92, 23.37], [-12.28, 4.04, 24.9], [-0.29, 1.84, 24.86], [-10.69, 3.18, 24.8], [-13.63, 2.87, 24.75], [-12.23, 4.38, 37.9], [-13.71, 2.9, 38.02], [-13.71, 2.9, 35.78], [-12.23, 4.38, 35.8], [-12.23, 4.38, 33.6], [-13.71, 2.9, 33.62], [-13.71, 2.9, 31.43], [-12.23, 4.38, 31.41], [-12.23, 4.37, 29.26], [-13.7, 2.9, 29.2], [-13.68, 2.9, 26.97], [-12.23, 4.42, 26.92], [-9.27, 4.38, 37.9], [-10.74, 2.9, 38.02], [-10.74, 2.9, 35.78], [-9.27, 4.38, 35.8], [-9.27, 4.38, 33.6], [-10.74, 2.9, 33.62], [-10.75, 2.9, 31.44], [-9.27, 4.38, 31.42], [-9.28, 4.37, 29.27], [-10.75, 2.91, 29.22], [-10.75, 2.93, 27.01], [-9.25, 4.4, 27.02], [-6.31, 4.38, 37.9], [-7.78, 2.9, 38.02], [-7.78, 2.9, 35.78], [-6.31, 4.38, 35.8], [-6.31, 4.38, 33.6], [-7.78, 2.9, 33.62], [-7.78, 2.9, 31.44], [-6.3, 4.38, 31.41], [-6.31, 4.37, 29.27], [-7.79, 2.89, 29.23], [-7.81, 2.86, 27.14], [-6.37, 4.39, 26.96], [-3.34, 4.38, 37.9], [-4.82, 2.9, 38.02], [-4.82, 2.9, 35.78], [-3.35, 4.38, 35.8], [-3.35, 4.38, 33.6], [-4.82, 2.9, 33.62], [-4.82, 2.9, 31.42], [-3.34, 4.38, 31.39], [-3.33, 4.37, 29.24], [-4.82, 2.91, 29.2], [-4.82, 2.93, 27.07], [-3.3, 4.39, 26.92], [-0.38, 4.38, 37.9], [-1.86, 2.9, 38.02], [-1.86, 2.9, 35.78], [-0.39, 4.38, 35.8], [-0.38, 4.38, 33.6], [-1.86, 2.9, 33.62], [-1.87, 2.9, 31.42], [-0.39, 4.38, 31.41], [-0.37, 4.37, 29.25], [-1.86, 2.89, 29.18], [-1.79, 2.93, 26.96], [-0.35, 4.42, 26.99], [-12.23, 1.42, 37.9], [-13.71, 5.86, 38.02], [-13.71, 5.86, 35.78], [-12.23, 1.42, 35.8], [-12.23, 1.42, 33.6], [-13.71, 5.86, 33.62], [-13.71, 5.86, 31.43], [-12.23, 1.42, 31.41], [-12.23, 1.44, 29.25], [-13.7, 5.86, 29.21], [-13.69, 5.86, 27.15], [-12.21, 1.4, 27.0], [-9.27, 1.42, 37.9], [-10.74, 5.86, 38.02], [-10.74, 5.86, 35.78], [-9.27, 1.42, 35.8], [-9.27, 1.42, 33.6], [-10.74, 5.86, 33.62], [-10.75, 5.86, 31.44], [-9.27, 1.42, 31.41], [-9.28, 1.43, 29.28], [-10.75, 5.86, 29.22], [-10.75, 5.88, 27.16], [-9.3, 1.41, 26.93], [-6.31, 1.42, 37.9], [-7.78, 5.86, 38.02], [-7.78, 5.86, 35.78], [-6.31, 1.42, 35.8], [-6.31, 1.42, 33.6], [-7.78, 5.86, 33.62], [-7.78, 5.86, 31.43], [-6.3, 1.42, 31.41], [-6.3, 1.42, 29.26], [-7.79, 5.86, 29.22], [-7.81, 5.84, 27.15], [-6.28, 1.42, 27.02], [-3.34, 1.42, 37.9], [-4.82, 5.86, 38.02], [-4.82, 5.86, 35.78], [-3.35, 1.42, 35.8], [-3.35, 1.42, 33.6], [-4.82, 5.86, 33.62], [-4.82, 5.86, 31.42], [-3.34, 1.42, 31.4], [-3.35, 1.42, 29.18], [-4.82, 5.85, 29.21], [-4.85, 5.84, 27.12], [-3.33, 1.41, 26.93], [-0.38, 1.42, 37.9], [-1.86, 5.86, 38.02], [-1.86, 5.86, 35.78], [-0.39, 1.42, 35.8], [-0.38, 1.42, 33.6], [-1.86, 5.86, 33.62], [-1.86, 5.86, 31.42], [-0.39, 1.42, 31.4], [-0.38, 1.44, 29.25], [-1.86, 5.86, 29.18], [-1.82, 5.84, 27.12], [-0.35, 1.39, 26.88]], "largest_force_eV_per_A": 0.046}, "notes_on_the_results": {"known_limit": "Against measurements of liquid metals on crystals with a gap, this method's works of separation did worse than predicting no change. They are those of ideal, clean faces, and can be many times the measured ones, above all on diamond, SiC and nitrides. ", "warnings": ["The joined cell has rearranged, moving an atom of N in ScAlN₂ by 1.7 Å, and another search could end elsewhere.", "The crystals have begun to react or mix, and the values include that. These atoms have lost at least half of their shortest bonds to their own crystal, and are bonded to the other: 1 N of ScAlN₂ (from Sc to C)."]}, "run_times": ["structure search with the learned potential PET-MAD and D3 (264 atoms): 575 s on 16 vCPUs (AMD EPYC).", "r²SCAN+rVV10 potentials and edges of a bulk crystal in our DFT code (8 atoms): 4 s on 16 vCPUs (AMD EPYC).", "HSE06 band edges of a bulk crystal in our DFT code (8 atoms): 5 s on 16 vCPUs (AMD EPYC).", "r²SCAN+rVV10 relaxation of a slab in our DFT code, 5 runs (120 to 264 atoms): 128 to 1,613 s each on 16 vCPUs (AMD EPYC, Intel Xeon).", "r²SCAN+rVV10 single point of a slab in our DFT code, 5 runs (120 to 264 atoms): 97 to 603 s each on 16 vCPUs (AMD EPYC, Intel Xeon)."]}